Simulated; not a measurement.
{"material": "Pm-3m YAg(110) on P4/nmm WO₃(001)", "family": "metals on semiconductors and insulators", "design": {"substrate": "WO3", "film": "YAg", "fit": 1}, "method": "One abrupt interface between two stoichiometric slabs in vacuum, at 0 K, with the film strained to the substrate. Indices are on the axes of each space group's standard setting. Each crystal was relaxed beforehand in r²SCAN+rVV10 in VASP. The learned potential PET-MAD ranked its faces and endings, and with D3 chose the arrangement, and but for magnetic metals and some other magnets set the film's thinning and inner displacements and each slab's far face, which DFT holds as they are. r²SCAN+rVV10 in our DFT code (PAW, 480 eV, dipole correction) relaxed up to 6 Å on each side of the interface, and the same atoms of each slab alone, for up to three pairs of endings. The values are those of the pair with the highest work of separation less the cost of its two cuts, which is the potential's less what the bare slabs gain in DFT. Band edges are those of the unstrained bulk crystals in HSE06, plus any spin–orbit shift from r²SCAN in VASP, lined up by the atoms' potentials in each slab's middle, and followed to the interface along any field there.", "check_against_measurements": {"summary": "The barriers were compared with published measurements on 249 pairs, whatever face was measured and with a pair's two barriers related by its measured gap, and were 0.45 eV off for electrons and 0.53 for holes (root mean square), with the largest misses on wide gaps. Their differences between two substrates under one metal beat predicting none, though for electrons only narrowly without the gaps of over 5 eV, but those between two metals on one substrate didn't: they were 0.44 eV off against 0.38, though 70% of those measured at 0.2 eV or more had the right sign. The works were compared with those of 62 pairs, mostly from liquid drops on ceramics or glass and then raised by 28% (the median by which the solid metals' calculated surface energies exceed their liquids' measured surface tensions), and were 0.76 J/m² too high on average, most of all on nitrides, SiC and diamond, and their differences were worse than predicting none (1.04 against 0.54 J/m²). The dipole is unchecked. Where two metals' barriers were calculated to differ by 0.65 eV or more, the measured difference was typically a third of that, so a ranking of metals is the calculation's, and may not hold in real contacts. The 25 electron barriers that were calculated at 0.6 eV or less, with 1.5 eV or more for holes, were 0.5 eV too low on average. About a fifth of the library was added after this comparison: most of its magnets, ordered alloys and semimetals, every crystal of over 24 atoms, and those with Pr, Nd or a noble gas. Eleven electron barriers with those metals, seven of them Cr's, were then 0.77 eV off, or 0.43 without Cr on BN, which was 2.2 eV too low. Three more were stopped unfinished.", "properties": {"electron barrier": {"bar": "missed, with an error in a change of substrate of 0.63 eV, against a bar of 0.40 and 1.31 for predicting no change", "least_change_taken_as_resolved": "0.65 eV"}, "hole barrier": {"bar": "missed, with an error in a change of substrate of 0.80 eV, against a bar of 0.40 and 1.71 for predicting no change", "least_change_taken_as_resolved": "0.8 eV"}}, "failed": {"a barrier's change between two metals on one substrate": "an error of 0.44 eV, against a bar of 0.40 and 0.38 for predicting no change", "work of separation": "an error in a change of 1.04 J/m², against a bar of 0.45 and 0.54 for predicting no change"}}, "known_limit": "Against measurements of liquid metals on crystals with a gap, this method's works of separation did worse than predicting no change. They are those of ideal, clean faces, and can be many times the measured ones, above all on diamond, SiC and nitrides.", "warnings": ["Nothing tests how far the two crystals would react in time, or whether this interface could be grown. Other faces, endings or oxygen contents can give very different values."], "caution": "Some of these results are doubtful; see the notes after them.", "substrate": {"formula": "WO3", "space_group": "P4/nmm", "lattice_lengths_A": [5.302, 5.302, 3.92], "face": "(001)", "cells_in_the_ending": 1, "outer_planes_before_relaxing": "O, WO₄ at 2.0 Å, W at 2.3 Å (the cut goes through a plane of O₂, and leaves it partly filled, with O)", "on_the_relaxed_bare_face": "each element's outermost atom lies at a depth of 0.0 Å for O and 1.7 Å for W", "hse06_gap_eV": 1.66, "r2scan_rvv10_gap_without_spin_orbit_coupling_eV": 0.94, "spin_orbit_coupling_included": true, "bare_ionisation_energy_eV": 8.54, "bare_electron_affinity_eV": 6.88}, "film": {"formula": "YAg", "space_group": "Pm-3m", "lattice_lengths_A": [3.61, 3.61, 3.61], "face": "(110)", "cells_in_the_ending": 1, "outer_planes_before_relaxing": "YAg, YAg at 2.6 Å", "on_the_relaxed_bare_face": "each element's outermost atom lies at a depth of 0.0 Å for Y and 0.2 Å for Ag", "note": "The lattice lengths are the unstrained crystal's, and the bare levels the strained film's.", "bare_work_function_eV": 3.39}, "fit": "3 cells of YAg(110) on 2 of WO₃(001), with [1-10] along [100], in 56.2 Å² and 126 atoms; the film is strained by +3.9% and −2.1% in the plane and −0.4% along its normal", "values": {"electron_barrier_eV": -0.85, "hole_barrier_eV": 2.51, "work_of_separation_J_per_m2": 3.04, "shortest_distance_across_A": 2.15, "interface_dipole_eV": -2.64}, "standard_errors": {"electron_barrier_eV": 0.85, "hole_barrier_eV": 0.85, "interface_dipole_eV": 0.85}, "definitions": {"electron_barrier_eV": "The substrate's conduction edge less the Fermi level.", "hole_barrier_eV": "The Fermi level less the substrate's valence edge.", "work_of_separation_J_per_m2": "The energy to part the interface into two relaxed slabs, with the film still strained.", "shortest_distance_across_A": "The shortest distance between an atom of the substrate and one of the film.", "interface_dipole_eV": "How far joining raises the film's levels against the substrate's, from where a common vacuum level puts them.", "standard_errors": "Rough allowances for tied endings, a field in a slab, charge in r²SCAN's bands or a semimetal's gap on the k-mesh. They aren't statistical, and leave out the method's own error."}, "search": ["the learned potential PET-MAD, with D3's dispersion, relaxed 32 placings, and has a work of separation of 2.96 J/m² for this one", "WO₃ ends, before relaxing and in one cell of its face, in O, WO₄ at 2.0 Å, W at 2.3 Å (the cut goes through a plane of O₂, and leaves it partly filled, with O)", "YAg ends, before relaxing and in one cell of its face, in YAg, YAg at 2.6 Å"], "other_endings": [], "bonding": "shortest distance across 2.15 Å (Y–O, the film's atom first); contacts within 1.17 times their covalent radii and 0.7 Å of both atoms' shortest: Y–O 23.1 per nm² at 2.15–2.55 Å, Ag–O 1.8 per nm² at 2.33 Å, Ag–W 1.8 per nm² at 3.43 Å", "structure": {"cell_A": [[5.302, 0.0, 0.0], [0.0, 10.605, 0.0], [0.0, 0.0, 48.0]], "symbols": "O W O O O O W O O W O O O O W O O W O O O O W O O W O O O O W O O W O O O O W O O W O O O O W O O W O O O O W O O W O O O O W O O W O O O O W O O W O O O O W O O W O O O O W O O W O O O O W O Y Ag Y Ag Y Ag Y Ag Y Ag Y Ag Y Ag Y Ag Y Ag Y Ag Y Ag Y Ag Y Ag Y Ag Y Ag", "substrate_atoms": 96, "positions_from_the_learned_potential_A": [[5.3, 2.65, 6.65], [0.01, 2.65, 8.34], [3.95, 1.3, 8.62], [1.35, 1.3, 8.61], [1.35, 4.01, 8.6], [3.94, 4.0, 8.6], [2.66, 0.0, 9.03], [5.3, 2.66, 10.66], [2.65, 10.6, 10.75], [0.0, 2.65, 12.42], [3.98, 1.33, 12.67], [1.33, 1.33, 12.67], [1.33, 3.98, 12.67], [3.98, 3.98, 12.67], [2.65, 0.0, 12.93], [0.0, 2.65, 14.58], [2.65, 0.0, 14.68], [0.0, 2.65, 16.34], [3.98, 1.33, 16.59], [1.33, 1.33, 16.59], [1.33, 3.98, 16.59], [3.98, 3.98, 16.59], [2.65, 0.0, 16.85], [0.0, 2.65, 18.5], [2.65, 0.0, 18.6], [0.0, 2.65, 20.26], [3.98, 1.33, 20.51], [1.33, 1.33, 20.51], [1.33, 3.98, 20.51], [3.98, 3.98, 20.51], [2.65, 0.0, 20.77], [0.0, 2.65, 22.42], [2.65, 0.0, 22.52], [0.0, 2.65, 24.18], [3.98, 1.33, 24.43], [1.33, 1.33, 24.43], [1.33, 3.98, 24.43], [3.98, 3.98, 24.43], [2.65, 10.6, 24.5], [0.07, 2.95, 26.35], [2.66, 10.49, 26.42], [0.03, 2.58, 28.02], [4.27, 1.12, 28.09], [1.61, 1.6, 28.33], [1.12, 4.09, 28.88], [3.84, 3.71, 28.69], [2.71, 10.55, 28.25], [2.91, 0.46, 30.19], [5.3, 7.95, 6.65], [0.01, 7.96, 8.34], [3.95, 6.6, 8.62], [1.35, 6.6, 8.61], [1.35, 9.31, 8.6], [3.94, 9.3, 8.6], [2.66, 5.3, 9.03], [5.3, 7.96, 10.66], [2.65, 5.3, 10.75], [0.0, 7.95, 12.42], [3.98, 6.63, 12.67], [1.33, 6.63, 12.67], [1.33, 9.28, 12.67], [3.98, 9.28, 12.67], [2.65, 5.3, 12.93], [0.0, 7.95, 14.58], [2.65, 5.3, 14.68], [0.0, 7.95, 16.34], [3.98, 6.63, 16.59], [1.33, 6.63, 16.59], [1.33, 9.28, 16.59], [3.98, 9.28, 16.59], [2.65, 5.3, 16.85], [0.0, 7.95, 18.5], [2.65, 5.3, 18.6], [0.0, 7.95, 20.26], [3.98, 6.63, 20.51], [1.33, 6.63, 20.51], [1.33, 9.28, 20.51], [3.98, 9.28, 20.51], [2.65, 5.3, 20.77], [0.0, 7.95, 22.42], [2.65, 5.3, 22.52], [0.0, 7.95, 24.18], [3.98, 6.63, 24.43], [1.33, 6.63, 24.43], [1.33, 9.28, 24.43], [3.98, 9.28, 24.43], [2.65, 5.29, 24.45], [5.22, 7.9, 26.49], [2.64, 5.24, 26.56], [0.05, 7.97, 28.21], [4.18, 6.38, 28.68], [1.46, 6.73, 28.59], [1.21, 9.41, 28.42], [3.86, 9.04, 28.83], [2.64, 5.32, 28.33], [2.79, 5.0, 30.72], [4.71, 5.48, 41.35], [2.06, 7.24, 41.22], [2.06, 5.47, 38.82], [4.71, 7.24, 38.89], [4.72, 5.47, 36.3], [2.06, 7.24, 36.3], [2.4, 5.37, 32.89], [4.81, 7.1, 33.62], [5.03, 5.15, 30.38], [1.11, 7.76, 31.36], [4.71, 9.01, 41.35], [2.06, 0.17, 41.22], [2.06, 9.01, 38.82], [4.71, 0.17, 38.89], [4.72, 9.01, 36.3], [2.06, 0.17, 36.3], [2.03, 8.87, 33.97], [4.7, 0.11, 33.83], [3.88, 9.34, 31.06], [1.21, 10.55, 31.69], [4.71, 1.94, 41.35], [2.06, 3.71, 41.22], [2.06, 1.94, 38.82], [4.71, 3.71, 38.89], [4.72, 1.94, 36.3], [2.06, 3.71, 36.3], [2.14, 1.92, 33.84], [5.01, 3.97, 33.85], [2.48, 2.65, 30.21], [5.08, 2.26, 31.77]], "relaxed_positions_A": [[5.3, 2.65, 6.65], [0.01, 2.65, 8.34], [3.95, 1.3, 8.62], [1.35, 1.3, 8.61], [1.35, 4.01, 8.6], [3.94, 4.0, 8.6], [2.66, 0.0, 9.03], [5.3, 2.66, 10.66], [2.65, 10.6, 10.75], [0.0, 2.65, 12.42], [3.98, 1.33, 12.67], [1.33, 1.33, 12.67], [1.33, 3.98, 12.67], [3.98, 3.98, 12.67], [2.65, 0.0, 12.93], [0.0, 2.65, 14.58], [2.65, 0.0, 14.68], [0.0, 2.65, 16.34], [3.98, 1.33, 16.59], [1.33, 1.33, 16.59], [1.33, 3.98, 16.59], [3.98, 3.98, 16.59], [2.65, 0.0, 16.85], [0.0, 2.65, 18.5], [2.65, 0.0, 18.6], [0.0, 2.65, 20.26], [3.98, 1.33, 20.51], [1.33, 1.33, 20.51], [1.33, 3.98, 20.51], [3.98, 3.98, 20.51], [2.65, 0.0, 20.77], [0.0, 2.65, 22.42], [2.65, 0.0, 22.52], [0.0, 2.65, 24.18], [3.98, 1.33, 24.43], [1.33, 1.33, 24.43], [1.33, 3.98, 24.43], [3.98, 3.98, 24.43], [2.65, 10.6, 24.52], [0.05, 2.84, 26.32], [2.69, 10.52, 26.43], [0.06, 2.57, 28.01], [4.29, 1.12, 28.16], [1.64, 1.62, 28.34], [1.16, 4.02, 28.84], [3.91, 3.74, 28.62], [2.73, 10.55, 28.27], [2.84, 0.43, 30.19], [5.3, 7.95, 6.65], [0.01, 7.96, 8.34], [3.95, 6.6, 8.62], [1.35, 6.6, 8.61], [1.35, 9.31, 8.6], [3.94, 9.3, 8.6], [2.66, 5.3, 9.03], [5.3, 7.96, 10.66], [2.65, 5.3, 10.75], [0.0, 7.95, 12.42], [3.98, 6.63, 12.67], [1.33, 6.63, 12.67], [1.33, 9.28, 12.67], [3.98, 9.28, 12.67], [2.65, 5.3, 12.93], [0.0, 7.95, 14.58], [2.65, 5.3, 14.68], [0.0, 7.95, 16.34], [3.98, 6.63, 16.59], [1.33, 6.63, 16.59], [1.33, 9.28, 16.59], [3.98, 9.28, 16.59], [2.65, 5.3, 16.85], [0.0, 7.95, 18.5], [2.65, 5.3, 18.6], [0.0, 7.95, 20.26], [3.98, 6.63, 20.51], [1.33, 6.63, 20.51], [1.33, 9.28, 20.51], [3.98, 9.28, 20.51], [2.65, 5.3, 20.77], [0.0, 7.95, 22.42], [2.65, 5.3, 22.52], [0.0, 7.95, 24.18], [3.98, 6.63, 24.43], [1.33, 6.63, 24.43], [1.33, 9.28, 24.43], [3.98, 9.28, 24.43], [2.65, 5.3, 24.59], [5.3, 7.96, 26.42], [2.59, 5.26, 26.52], [0.06, 8.0, 28.17], [4.14, 6.47, 28.41], [1.38, 6.69, 28.64], [1.24, 9.43, 28.39], [3.89, 9.06, 28.83], [2.66, 5.33, 28.39], [2.83, 5.16, 30.51], [4.66, 5.71, 41.37], [2.0, 7.48, 41.25], [2.01, 5.7, 38.85], [4.65, 7.48, 38.92], [4.66, 5.71, 36.33], [2.01, 7.47, 36.33], [2.56, 5.5, 32.67], [4.68, 7.39, 33.72], [5.17, 5.33, 30.16], [1.08, 7.87, 31.45], [4.66, 9.25, 41.37], [2.0, 0.41, 41.25], [2.01, 9.24, 38.85], [4.65, 0.41, 38.92], [4.66, 9.24, 36.33], [2.01, 0.4, 36.33], [1.96, 9.06, 33.98], [4.64, 0.28, 33.83], [3.84, 9.36, 31.1], [1.08, 10.76, 31.7], [4.66, 2.18, 41.37], [2.0, 3.94, 41.25], [2.01, 2.17, 38.85], [4.65, 3.94, 38.92], [4.66, 2.17, 36.33], [2.01, 3.94, 36.33], [2.13, 2.16, 33.85], [5.19, 4.35, 33.86], [2.58, 2.65, 30.19], [5.07, 2.57, 31.89]], "largest_force_eV_per_A": 0.06}, "notes_on_the_results": {"warnings": ["Alone, the slab of WO₃ carries a field, by which its bare levels were moved 0.13 eV.", "WO₃'s bare levels, and so the dipole, are those of its partly filled plane, and may be far from a real surface's. So may the line-up, where the crystals hardly bond.", "The Fermi level has reached r²SCAN's own conduction band, whose carriers hold it back, so the barriers are less sure. The edges are read just behind the relaxed atoms.", "A negative barrier's size isn't reliable, since the edges were corrected after the charge had settled, and the k-mesh misses the band's extremum. It means that there is little or no barrier, and that the other is about the gap.", "The joined cell has rearranged, moving an atom of Ag in YAg by 2.7 Å, and another search could end elsewhere."]}, "run_times": ["structure search with the learned potential PET-MAD and D3 (126 atoms): 352 s on 16 vCPUs (Intel Xeon).", "r²SCAN+rVV10 potentials and edges of a bulk crystal in our DFT code (8 atoms): 8 s on 16 vCPUs (Intel Xeon).", "HSE06 band edges of a bulk crystal in our DFT code (8 atoms): 5 s on 16 vCPUs (AMD EPYC).", "r²SCAN+rVV10 relaxation of a slab in our DFT code, 3 runs (30 to 126 atoms): 32 to 812 s each on 16 vCPUs (AMD EPYC, Intel Xeon).", "r²SCAN+rVV10 single point of a slab in our DFT code, 3 runs (30 to 126 atoms): 28 to 280 s each on 16 vCPUs (AMD EPYC)."]}